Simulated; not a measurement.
{"material": "A monolayer of HfOBr₂, of NbOI₂'s type, with 180° walls", "method": "Plane-wave PAW DFT in VASP, with static nuclei and no spin or spin–orbit coupling, for a free-standing layer. The layer's type of structure is assumed, and it may never have been made in that form. The FFT grids are set by hand, so that compared runs share them, and VASP warns wherever one is under its accurate size.", "definitions": "The layer has metal–oxygen chains along x, which halogens bridge along y, in a rectangular cell of 8 atoms. Its polar shift is the metals' along x, from midway between their oxygens. The pairing is the difference between the long and short metal–metal distances along y.", "known_errors": ["These walls weren't checked against measurements. Their energy follows the depth of the polar well, which differs widely between the methods."], "notes_on_the_results": {"doubts": ["No result for r²SCAN+rVV10: The layer has no polar well, and so no wall.", "No result for PBEsol: The layer has no polar well, and so no wall.", "No result for LDA: The layer has no polar well, and so no wall."]}, "run_times": ["r²SCAN+rVV10 relaxation in VASP, 4 runs (8 atoms): 238 to 2,523 s each on 16 vCPUs (AMD EPYC).", "PBEsol relaxation in VASP, 2 runs (8 atoms): 113 to 760 s each on 16 vCPUs (AMD EPYC, Intel Xeon).", "LDA relaxation in VASP, 2 runs (8 atoms): 253 to 878 s each on 16 vCPUs (AMD EPYC)."]}